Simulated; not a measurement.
{"material": "Fm-3m CaTe(100) on P4₂/mnm SnO₂(100)", "family": "junctions of semiconductors and insulators", "design": {"substrate": "SnO2", "film": "CaTe", "fit": 1}, "method": "One abrupt interface between two stoichiometric slabs in vacuum, at 0 K, with the film strained to the substrate. Indices are on the axes of each space group's standard setting. Each crystal was relaxed beforehand in r²SCAN+rVV10 in VASP. The learned potential PET-MAD ranked its faces and endings, and with D3 chose the arrangement, and but for magnetic metals and some other magnets set the film's thinning and inner displacements and each slab's far face, which DFT holds as they are. r²SCAN+rVV10 in our DFT code (PAW, 480 eV, dipole correction) relaxed up to 6 Å on each side of the interface, and the same atoms of each slab alone, for up to three pairs of endings. The values are those of the pair with the highest work of separation less the cost of its two cuts, which is the potential's less what the bare slabs gain in DFT. Band edges are those of the unstrained bulk crystals in HSE06, plus any spin–orbit shift from r²SCAN in VASP, lined up by the atoms' potentials in each slab's middle, and followed to the interface along any field there.", "check_against_measurements": {"summary": "The valence offsets were compared with published measurements on 103 pairs, whatever face was measured, and the conduction offsets on 40, many of them derived from measured gaps. They were 0.91 and 0.93 eV off (root mean square). Half of the valence offsets were within 0.38 eV, but 19 missed by over 1 eV, and the worst by 3.9 eV. Sorted afterwards, those with a face that is said to be made neutral by a partly filled plane, or with a warning of a field, did no better than predicting no change, and those with a gap of over 6 eV were about 1.2 eV off. The work and the dipole are unchecked. About a fifth of the library was added after this comparison: most of its magnets, ordered alloys and semimetals, every crystal of over 24 atoms, and those with Pr, Nd or a noble gas.", "properties": {"valence offset": {"bar": "missed, with a mean error in a change of 0.92 eV, against a bar of 0.35 and 1.76 for predicting no change", "least_change_taken_as_resolved": "0.95 eV"}, "conduction offset": {"bar": "missed, with a mean error in a change of 0.70 eV, against a bar of 0.35 and 1.42 for predicting no change", "least_change_taken_as_resolved": "0.95 eV"}}}, "known_limit": "Our DFT code often warns that a k-mesh, which is shifted off Γ, lacks the crystal's symmetry. For 107 bulk crystals with that warning, the HSE06 gaps were within 0.1 eV of VASP's. Its effect on the slabs is untested.", "warnings": ["Nothing tests how far the two crystals would react in time, or whether this interface could be grown. Other faces, endings or oxygen contents can give very different values."], "caution": "Some of these results are doubtful; see the notes after them.", "substrate": {"formula": "SnO2", "space_group": "P4_2/mnm", "lattice_lengths_A": [4.752, 4.752, 3.205], "face": "(100)", "cells_in_the_ending": 1, "outer_planes_before_relaxing": "O, Sn at 0.9 Å, O at 1.8 Å, O at 2.4 Å", "on_the_relaxed_bare_face": "each element's outermost atom lies at a depth of 0.0 Å for O and 1.0 Å for Sn", "hse06_gap_eV": 2.85, "r2scan_rvv10_gap_without_spin_orbit_coupling_eV": 1.75, "spin_orbit_coupling_included": true, "bare_ionisation_energy_eV": 9.29, "bare_electron_affinity_eV": 6.43}, "film": {"formula": "CaTe", "space_group": "Fm-3m", "lattice_lengths_A": [6.36, 6.36, 6.36], "face": "(100)", "cells_in_the_ending": 1, "outer_planes_before_relaxing": "CaTe, CaTe at 3.2 Å", "on_the_relaxed_bare_face": "each element's outermost atom lies at a depth of 0.0 Å for Te and 0.2 Å for Ca", "note": "The lattice lengths are the unstrained crystal's, and the bare levels the strained film's.", "hse06_gap_eV": 2.02, "r2scan_rvv10_gap_without_spin_orbit_coupling_eV": 1.9, "spin_orbit_coupling_included": true, "bare_ionisation_energy_eV": 4.66, "bare_electron_affinity_eV": 2.64}, "fit": "3 cells of CaTe(100) on 4 of SnO₂(100), with [001] along [001], in 60.9 Å² and 132 atoms; the film is strained by +0.8% and −0.4% in the plane and +0.2% along its normal", "values": {"valence_offset_eV": 3.52, "conduction_offset_eV": 2.7, "work_of_separation_J_per_m2": 0.62, "shortest_distance_across_A": 2.33, "interface_dipole_eV": -1.1, "alignment": "a broken gap (type III), with the lower conduction edge in SnO₂ and the higher valence edge in CaTe"}, "standard_errors": {"valence_offset_eV": 0.2, "conduction_offset_eV": 0.2, "interface_dipole_eV": 0.2}, "definitions": {"valence_offset_eV": "The film's valence edge less the substrate's.", "conduction_offset_eV": "The film's conduction edge less the substrate's.", "work_of_separation_J_per_m2": "The energy to part the interface into two relaxed slabs, with the film still strained.", "shortest_distance_across_A": "The shortest distance between an atom of the substrate and one of the film.", "interface_dipole_eV": "How far joining raises the film's levels against the substrate's, from where a common vacuum level puts them.", "standard_errors": "Rough allowances for tied endings, a field in a slab, charge in r²SCAN's bands or a semimetal's gap on the k-mesh. They aren't statistical, and leave out the method's own error."}, "search": ["the learned potential PET-MAD, with D3's dispersion, relaxed 32 placings, and has a work of separation of 0.69 J/m² for this one", "SnO₂ ends, before relaxing and in one cell of its face, in O, Sn at 0.9 Å, O at 1.8 Å, O at 2.4 Å", "CaTe ends, before relaxing and in one cell of its face, in CaTe, CaTe at 3.2 Å"], "other_endings": [], "bonding": "shortest distance across 2.33 Å (Ca–O, the film's atom first); contacts within 1.17 times their covalent radii and 0.7 Å of both atoms' shortest: Ca–O 4.9 per nm² at 2.33–2.42 Å", "structure": {"cell_A": [[-6.41, 0.0, 0.0], [-3.205, -9.504, 0.0], [0.0, 0.0, 50.4]], "symbols": "O Sn O O Sn O O Sn O O Sn O O Sn O O Sn O O Sn O O Sn O O Sn O O Sn O O Sn O O Sn O O Sn O O Sn O O Sn O O Sn O O Sn O O Sn O O Sn O O Sn O O Sn O O Sn O O Sn O O Sn O O Sn O O Sn O O Sn O O Sn O O Sn O O Sn O O Sn O O Sn O Ca Te Ca Te Ca Te Ca Te Ca Te Ca Te Ca Te Ca Te Ca Te Ca Te Ca Te Ca Te Ca Te Ca Te Ca Te Ca Te Ca Te Ca Te", "substrate_atoms": 96, "positions_from_the_learned_potential_A": [[-6.41, -3.03, 6.59], [-4.81, -2.43, 7.62], [-6.41, -1.33, 8.48], [-4.81, -3.78, 9.14], [-6.41, -4.75, 10.02], [-4.81, -0.93, 10.93], [-6.41, -3.3, 11.48], [-4.81, -2.38, 12.39], [-6.41, -1.45, 13.32], [-4.81, -3.83, 13.85], [-6.41, -4.75, 14.77], [-4.81, -0.92, 15.69], [-6.41, -3.3, 16.22], [-4.81, -2.38, 17.15], [-6.41, -1.45, 18.07], [-4.81, -3.83, 18.6], [-6.41, -4.75, 19.52], [-4.81, -0.89, 20.45], [-6.4, -3.31, 20.98], [-4.81, -2.37, 21.83], [-6.38, -1.45, 22.77], [-4.81, -3.65, 23.5], [-6.41, -4.7, 24.29], [-4.81, -0.49, 25.48], [-3.21, -3.03, 6.59], [-1.6, -2.43, 7.62], [-3.2, -1.33, 8.48], [-1.6, -3.78, 9.14], [-3.21, -4.75, 10.02], [-1.6, -0.93, 10.93], [-3.2, -3.3, 11.48], [-1.6, -2.38, 12.39], [-3.2, -1.45, 13.32], [-1.6, -3.83, 13.85], [-3.2, -4.75, 14.77], [-1.6, -0.92, 15.69], [-3.2, -3.3, 16.22], [-1.6, -2.38, 17.15], [-3.2, -1.45, 18.07], [-1.6, -3.83, 18.6], [-3.2, -4.75, 19.52], [-1.6, -0.9, 20.47], [-3.22, -3.31, 20.98], [-1.6, -2.37, 21.85], [-3.23, -1.45, 22.78], [-1.6, -3.85, 23.22], [-3.21, -4.7, 24.29], [-1.6, -1.07, 25.05], [-6.41, -7.78, 6.59], [-4.81, -7.18, 7.62], [-6.41, -6.08, 8.48], [-4.81, -8.53, 9.14], [-6.41, -9.5, 10.02], [-4.81, -5.68, 10.93], [-6.41, -8.05, 11.48], [-4.81, -7.13, 12.39], [-6.41, -6.2, 13.32], [-4.81, -8.58, 13.85], [-3.2, 0.0, 14.77], [-4.81, -5.68, 15.69], [-6.41, -8.05, 16.22], [-4.81, -7.13, 17.15], [-6.41, -6.2, 18.07], [-4.81, -8.58, 18.6], [-3.2, 0.0, 19.52], [-4.81, -5.65, 20.52], [-6.39, -8.07, 21.06], [-4.81, -7.11, 21.96], [-6.43, -6.21, 22.93], [-4.81, -8.43, 23.58], [-3.2, -0.11, 24.27], [-4.81, -5.49, 25.32], [-3.21, -7.78, 6.59], [-8.01, -7.18, 7.62], [-3.2, -6.08, 8.48], [-8.01, -8.53, 9.14], [-3.21, -9.5, 10.02], [-8.01, -5.68, 10.93], [-3.2, -8.05, 11.48], [-8.01, -7.13, 12.39], [-3.2, -6.2, 13.32], [-8.01, -8.58, 13.85], [0.0, 0.0, 14.77], [-8.01, -5.68, 15.69], [-3.2, -8.05, 16.22], [-8.01, -7.13, 17.15], [-3.2, -6.2, 18.07], [-8.01, -8.58, 18.6], [0.0, 0.0, 19.52], [-8.01, -5.67, 20.49], [-3.22, -8.07, 21.06], [-8.01, -7.13, 21.91], [-3.18, -6.21, 22.93], [-8.01, -8.52, 23.44], [-6.42, -0.11, 24.27], [-1.6, -4.64, 25.56], [-1.62, -0.09, 43.65], [-4.82, -0.09, 43.81], [-4.82, -0.09, 40.61], [-1.62, -0.09, 40.56], [-1.62, -0.1, 37.41], [-4.83, -0.1, 37.41], [-4.83, -0.1, 34.22], [-1.62, -0.1, 34.22], [-1.62, -0.08, 31.03], [-4.83, -0.12, 31.11], [-4.81, -0.13, 27.81], [-1.62, -0.01, 27.95], [-4.82, -3.26, 43.65], [-1.62, -3.26, 43.81], [-1.61, -3.26, 40.61], [-4.82, -3.26, 40.56], [-4.83, -3.26, 37.41], [-1.62, -3.26, 37.41], [-1.62, -3.26, 34.22], [-4.83, -3.26, 34.22], [-4.82, -3.28, 30.98], [-1.62, -3.26, 31.03], [-1.61, -3.34, 27.63], [-4.82, -3.23, 27.84], [-8.03, -6.43, 43.65], [-4.82, -6.43, 43.81], [-4.82, -6.43, 40.61], [-8.03, -6.43, 40.56], [-8.03, -6.43, 37.41], [-4.83, -6.43, 37.41], [-4.83, -6.43, 34.22], [-8.03, -6.43, 34.22], [-8.03, -6.44, 31.03], [-4.82, -6.42, 31.07], [-4.82, -6.35, 27.61], [-8.03, -6.54, 27.98]], "relaxed_positions_A": [[-6.41, -3.03, 6.59], [-4.81, -2.43, 7.62], [-6.41, -1.33, 8.48], [-4.81, -3.78, 9.14], [-6.41, -4.75, 10.02], [-4.81, -0.93, 10.93], [-6.41, -3.3, 11.48], [-4.81, -2.38, 12.39], [-6.41, -1.45, 13.32], [-4.81, -3.83, 13.85], [-6.41, -4.75, 14.77], [-4.81, -0.92, 15.69], [-6.41, -3.3, 16.22], [-4.81, -2.38, 17.15], [-6.41, -1.45, 18.07], [-4.81, -3.83, 18.6], [-6.41, -4.75, 19.52], [-4.81, -0.91, 20.42], [-6.4, -3.3, 20.96], [-4.81, -2.38, 21.84], [-6.37, -1.41, 22.74], [-4.81, -3.66, 23.48], [-6.4, -4.71, 24.3], [-4.81, -0.57, 25.45], [-3.21, -3.03, 6.59], [-1.6, -2.43, 7.62], [-3.2, -1.33, 8.48], [-1.6, -3.78, 9.14], [-3.21, -4.75, 10.02], [-1.6, -0.93, 10.93], [-3.2, -3.3, 11.48], [-1.6, -2.38, 12.39], [-3.2, -1.45, 13.32], [-1.6, -3.83, 13.85], [-3.2, -4.75, 14.77], [-1.6, -0.92, 15.69], [-3.2, -3.3, 16.22], [-1.6, -2.38, 17.15], [-3.2, -1.45, 18.07], [-1.6, -3.83, 18.6], [-3.2, -4.75, 19.52], [-1.6, -0.92, 20.44], [-3.21, -3.3, 20.96], [-1.6, -2.36, 21.88], [-3.24, -1.41, 22.74], [-1.6, -3.85, 23.23], [-3.22, -4.71, 24.3], [-1.6, -1.17, 24.97], [-6.41, -7.78, 6.59], [-4.81, -7.18, 7.62], [-6.41, -6.08, 8.48], [-4.81, -8.53, 9.14], [-6.41, -9.5, 10.02], [-4.81, -5.68, 10.93], [-6.41, -8.05, 11.48], [-4.81, -7.13, 12.39], [-6.41, -6.2, 13.32], [-4.81, -8.58, 13.85], [-3.2, 0.0, 14.77], [-4.81, -5.68, 15.69], [-6.41, -8.05, 16.22], [-4.81, -7.13, 17.15], [-6.41, -6.2, 18.07], [-4.81, -8.58, 18.6], [-3.2, 0.0, 19.52], [-4.81, -5.67, 20.49], [-6.39, -8.07, 21.04], [-4.81, -7.12, 21.97], [-6.43, -6.19, 22.89], [-4.81, -8.45, 23.57], [-3.19, -0.12, 24.3], [-4.81, -5.59, 25.25], [-3.21, -7.78, 6.59], [-8.01, -7.18, 7.62], [-3.2, -6.08, 8.48], [-8.01, -8.53, 9.14], [-3.21, -9.5, 10.02], [-8.01, -5.68, 10.93], [-3.2, -8.05, 11.48], [-8.01, -7.13, 12.39], [-3.2, -6.2, 13.32], [-8.01, -8.58, 13.85], [0.0, 0.0, 14.77], [-8.01, -5.68, 15.69], [-3.2, -8.05, 16.22], [-8.01, -7.13, 17.15], [-3.2, -6.2, 18.07], [-8.01, -8.58, 18.6], [0.0, 0.0, 19.52], [-8.01, -5.69, 20.46], [-3.22, -8.07, 21.04], [-8.01, -7.14, 21.92], [-3.18, -6.19, 22.89], [-8.01, -8.53, 23.45], [-6.43, -0.12, 24.29], [-1.61, -4.71, 25.56], [-1.61, -0.08, 43.47], [-4.82, -0.08, 43.64], [-4.81, -0.08, 40.44], [-1.61, -0.08, 40.38], [-1.62, -0.09, 37.23], [-4.82, -0.09, 37.23], [-4.82, -0.09, 34.05], [-1.62, -0.09, 34.05], [-1.62, -0.07, 30.9], [-4.82, -0.11, 30.92], [-4.82, -0.16, 27.74], [-1.62, 0.01, 27.75], [-4.81, -3.25, 43.47], [-1.61, -3.25, 43.64], [-1.61, -3.25, 40.44], [-4.81, -3.25, 40.38], [-4.82, -3.25, 37.23], [-1.62, -3.25, 37.23], [-1.62, -3.25, 34.05], [-4.82, -3.25, 34.05], [-4.82, -3.27, 30.85], [-1.62, -3.24, 30.82], [-1.61, -3.3, 27.53], [-4.82, -3.25, 27.63], [-8.02, -6.42, 43.47], [-4.82, -6.42, 43.64], [-4.81, -6.42, 40.44], [-8.02, -6.42, 40.38], [-8.03, -6.42, 37.23], [-4.82, -6.42, 37.23], [-4.82, -6.42, 34.05], [-8.03, -6.42, 34.05], [-8.03, -6.42, 30.91], [-4.82, -6.41, 30.87], [-4.81, -6.36, 27.54], [-8.02, -6.57, 27.81]], "largest_force_eV_per_A": 0.038}, "notes_on_the_results": {"warnings": ["The slab of SnO₂ carries a field, by which its levels are put 0.16 eV lower at the interface than in its middle. The values are less sure for that.", "In r²SCAN's narrower gaps the two crystals' bands overlap, so charge that passes between them may make the offsets too small."]}, "run_times": ["structure search with the learned potential PET-MAD and D3 (132 atoms): 394 s on 16 vCPUs (AMD EPYC).", "r²SCAN+rVV10 potentials and edges of a bulk crystal in our DFT code, 2 runs (2 to 6 atoms): 4 to 6 s each on 16 vCPUs (AMD EPYC, Intel Xeon).", "HSE06 band edges of a bulk crystal in our DFT code, 2 runs (2 to 6 atoms): 4 to 5 s each on 16 vCPUs (AMD EPYC).", "r²SCAN+rVV10 relaxation of a slab in our DFT code, 3 runs (36 to 132 atoms): 28 to 407 s each on 16 vCPUs (AMD EPYC).", "r²SCAN+rVV10 single point of a slab in our DFT code, 3 runs (36 to 132 atoms): 23 to 142 s each on 16 vCPUs (AMD EPYC)."]}